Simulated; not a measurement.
{"material": "I4/mmm WSi₂(001) on P-4m2 AlInAs₂(100) [zincblende (110)]", "family": "metals on semiconductors and insulators", "design": {"substrate": "AlInAs2", "film": "WSi2", "fit": 1}, "method": "One abrupt interface between two stoichiometric slabs in vacuum, at 0 K, with the film strained to the substrate. Indices are on the axes of each space group's standard setting. Each crystal was relaxed beforehand in r²SCAN+rVV10 in VASP. The learned potential PET-MAD ranked its faces and endings, and with D3 chose the arrangement, and but for magnetic metals and some other magnets set the film's thinning and inner displacements and each slab's far face, which DFT holds as they are. r²SCAN+rVV10 in our DFT code (PAW, 480 eV, dipole correction) relaxed up to 6 Å on each side of the interface, and the same atoms of each slab alone, for up to three pairs of endings. The values are those of the pair with the highest work of separation less the cost of its two cuts, which is the potential's less what the bare slabs gain in DFT. Band edges are those of the unstrained bulk crystals in HSE06, plus any spin–orbit shift from r²SCAN in VASP, lined up by the atoms' potentials in each slab's middle, and followed to the interface along any field there.", "check_against_measurements": {"summary": "The barriers were compared with published measurements on 249 pairs, whatever face was measured and with a pair's two barriers related by its measured gap, and were 0.45 eV off for electrons and 0.53 for holes (root mean square), with the largest misses on wide gaps. Their differences between two substrates under one metal beat predicting none, though for electrons only narrowly without the gaps of over 5 eV, but those between two metals on one substrate didn't: they were 0.44 eV off against 0.38, though 70% of those measured at 0.2 eV or more had the right sign. The works were compared with those of 62 pairs, mostly from liquid drops on ceramics or glass and then raised by 28% (the median by which the solid metals' calculated surface energies exceed their liquids' measured surface tensions), and were 0.76 J/m² too high on average, most of all on nitrides, SiC and diamond, and their differences were worse than predicting none (1.04 against 0.54 J/m²). The dipole is unchecked. Where two metals' barriers were calculated to differ by 0.65 eV or more, the measured difference was typically a third of that, so a ranking of metals is the calculation's, and may not hold in real contacts. The 25 electron barriers that were calculated at 0.6 eV or less, with 1.5 eV or more for holes, were 0.5 eV too low on average. About a fifth of the library was added after this comparison: most of its magnets, ordered alloys and semimetals, every crystal of over 24 atoms, and those with Pr, Nd or a noble gas. Eleven electron barriers with those metals, seven of them Cr's, were then 0.77 eV off, or 0.43 without Cr on BN, which was 2.2 eV too low. Three more were stopped unfinished.", "properties": {"electron barrier": {"bar": "missed, with an error in a change of substrate of 0.63 eV, against a bar of 0.40 and 1.31 for predicting no change", "least_change_taken_as_resolved": "0.65 eV"}, "hole barrier": {"bar": "missed, with an error in a change of substrate of 0.80 eV, against a bar of 0.40 and 1.71 for predicting no change", "least_change_taken_as_resolved": "0.8 eV"}}, "failed": {"a barrier's change between two metals on one substrate": "an error of 0.44 eV, against a bar of 0.40 and 0.38 for predicting no change", "work of separation": "an error in a change of 1.04 J/m², against a bar of 0.45 and 0.54 for predicting no change"}}, "known_limit": "Against measurements of liquid metals on crystals with a gap, this method's works of separation did worse than predicting no change. They are those of ideal, clean faces, and can be many times the measured ones, above all on diamond, SiC and nitrides.", "warnings": ["Under this face, AlInAs₂'s ordered cell has planes with unlike shares of In and Al, where a random alloy's are alike. So its bare levels and the values belong to this ordering and ending, and needn't be the alloy's.", "AlInAs₂ is a small ordered cell, which stands for a crystal whose mixed atoms are usually disordered. Its gap and band edges may differ from a random one's by a few tenths of an eV.", "Nothing tests how far the two crystals would react in time, or whether this interface could be grown. Other faces, endings or oxygen contents can give very different values."], "substrate": {"formula": "AlInAs2", "space_group": "P-4m2", "lattice_lengths_A": [4.14, 4.14, 5.898], "face": "(100)", "cells_in_the_ending": 1, "outer_planes_before_relaxing": "AlAs, InAs at 2.1 Å", "on_the_relaxed_bare_face": "each element's outermost atom lies at a depth of 0.0 Å for As, 0.8 Å for Al and 2.2 Å for In", "hse06_gap_eV": 1.4, "r2scan_rvv10_gap_without_spin_orbit_coupling_eV": 1.22, "spin_orbit_coupling_included": true, "bare_ionisation_energy_eV": 5.45, "bare_electron_affinity_eV": 4.05}, "film": {"formula": "WSi2", "space_group": "I4/mmm", "lattice_lengths_A": [3.204, 3.204, 7.795], "face": "(001)", "cells_in_the_ending": 1, "outer_planes_before_relaxing": "Si, W at 1.3 Å, Si at 2.6 Å", "on_the_relaxed_bare_face": "each element's outermost atom lies at a depth of 0.0 Å for Si and 1.3 Å for W", "note": "The lattice lengths are the unstrained crystal's, and the bare levels the strained film's.", "bare_work_function_eV": 4.64}, "fit": "12 cells of WSi₂(001) on 5 of AlInAs₂(100), with [1-30] along [02-1], in 122.1 Å² and 228 atoms; the film is strained by +2.2% and −3.0% in the plane and +0.3% along its normal", "values": {"electron_barrier_eV": 0.66, "hole_barrier_eV": 0.74, "work_of_separation_J_per_m2": 1.55, "shortest_distance_across_A": 2.34, "interface_dipole_eV": -0.07}, "standard_errors": {}, "definitions": {"electron_barrier_eV": "The substrate's conduction edge less the Fermi level.", "hole_barrier_eV": "The Fermi level less the substrate's valence edge.", "work_of_separation_J_per_m2": "The energy to part the interface into two relaxed slabs, with the film still strained.", "shortest_distance_across_A": "The shortest distance between an atom of the substrate and one of the film.", "interface_dipole_eV": "How far joining raises the film's levels against the substrate's, from where a common vacuum level puts them."}, "search": ["the learned potential PET-MAD, with D3's dispersion, relaxed 32 placings of 2 pairs of endings, and has a work of separation of 1.48 J/m² for this one", "AlInAs₂ ends, before relaxing and in one cell of its face, in AlAs, InAs at 2.1 Å", "WSi₂ ends, before relaxing and in one cell of its face, in Si, W at 1.3 Å, Si at 2.6 Å", "AlInAs₂'s indices are on its ordered cell's axes, and its (100) is the (110) face of its parent zincblende"], "other_endings": ["in the same DFT with AlInAs₂ ending in InAs, AlAs at 2.1 Å, which ranks 0.21 J/m² behind: electron barrier 0.62 eV, hole barrier 0.78 eV, dipole +0.09 eV and work of separation 1.35 J/m², with a bare ionisation energy of 5.33 eV for AlInAs₂ and Si–As nearest across (its joined cell's furthest atom, of As, moved 0.73 Å)"], "bonding": "shortest distance across 2.34 Å (Si–As, the film's atom first); contacts within 1.17 times their covalent radii and 0.7 Å of both atoms' shortest: Si–As 4.9 per nm² at 2.34–2.55 Å, Si–Al 5.7 per nm² at 2.41–2.69 Å, W–As 0.8 per nm² at 2.96 Å", "structure": {"cell_A": [[-8.28, 5.898, 0.0], [-4.14, -11.796, 0.0], [0.0, 0.0, 50.4]], "symbols": "In As Al As In As Al As In As Al As In As Al As In As Al As In As Al As In As Al As In As Al As In As Al As In As Al As In As Al As In As Al As In As Al As In As Al As In As Al As In As Al As In As Al As In As Al As In As Al As In As Al As In As Al As In As Al As In As Al As In As Al As In As Al As In As Al As In As Al As In As Al As In As Al As In As Al As Si W Si Si W Si Si W Si Si W Si Si W Si Si W Si Si W Si Si W Si Si W Si Si W Si Si W Si Si W Si Si W Si Si W Si Si W Si Si W Si Si W Si Si W Si Si W Si Si W Si Si W Si Si W Si Si W Si Si W Si Si W Si Si W Si Si W Si Si W Si Si W Si Si W Si Si W Si Si W Si Si W Si Si W Si Si W Si Si W Si", "substrate_atoms": 120, "positions_from_the_learned_potential_A": [[-8.28, -6.34, 8.18], [-6.21, -1.82, 7.53], [-6.21, -2.95, 9.71], [-8.28, -4.3, 9.78], [-8.28, -5.91, 11.87], [-6.21, -1.63, 11.83], [-6.21, -2.95, 13.92], [-8.28, -4.3, 13.92], [-8.28, -5.9, 15.99], [-6.21, -1.6, 15.99], [-6.21, -2.95, 18.06], [-8.28, -4.3, 18.06], [-8.28, -5.9, 20.13], [-6.21, -1.6, 20.13], [-6.21, -2.95, 22.2], [-8.28, -4.3, 22.2], [-8.28, -5.9, 24.27], [-6.21, -1.6, 24.27], [-6.26, -2.86, 26.37], [-8.28, -4.28, 26.37], [-8.25, -5.9, 28.46], [-6.17, -1.4, 28.39], [-6.35, -2.51, 30.57], [-8.33, -3.92, 30.23], [-8.28, -0.44, 8.18], [-6.21, 4.08, 7.53], [-6.21, 2.95, 9.71], [-8.28, 1.6, 9.78], [-8.28, -0.01, 11.87], [-6.21, 4.27, 11.83], [-6.21, 2.95, 13.92], [-8.28, 1.6, 13.92], [-8.28, 0.0, 15.99], [-6.21, 4.3, 15.99], [-6.21, 2.95, 18.06], [-8.28, 1.6, 18.06], [-8.28, 0.0, 20.13], [-6.21, 4.3, 20.13], [-6.21, 2.95, 22.2], [-8.28, 1.6, 22.2], [-8.28, 0.0, 24.27], [-6.21, 4.3, 24.27], [-6.18, 2.91, 26.32], [-8.29, 1.6, 26.41], [-8.31, 0.06, 28.55], [-6.13, 4.2, 28.42], [-5.43, 3.43, 30.65], [-9.01, 1.22, 30.97], [-4.14, -6.34, 8.18], [-2.07, -1.82, 7.53], [-2.07, -2.95, 9.71], [-4.14, -4.3, 9.78], [-4.14, -5.91, 11.87], [-2.07, -1.63, 11.83], [-2.07, -2.95, 13.92], [-4.14, -4.3, 13.92], [-4.14, -5.9, 15.99], [-2.07, -1.6, 15.99], [-2.07, -2.95, 18.06], [-4.14, -4.3, 18.06], [-4.14, -5.9, 20.13], [-2.07, -1.6, 20.13], [-2.07, -2.95, 22.2], [-4.14, -4.3, 22.2], [-4.14, -5.9, 24.27], [-2.07, -1.6, 24.27], [-2.08, -2.97, 26.32], [-4.2, -4.2, 26.25], [-4.23, -5.86, 28.22], [-2.14, -1.82, 28.49], [-2.7, -2.96, 30.68], [-4.67, -4.33, 30.27], [-4.14, -0.44, 8.18], [-6.21, -7.72, 7.53], [-6.21, -8.85, 9.71], [-4.14, 1.6, 9.78], [-4.14, -0.01, 11.87], [-6.21, -7.53, 11.83], [-6.21, -8.85, 13.92], [-4.14, 1.6, 13.92], [-4.14, 0.0, 15.99], [-6.21, -7.5, 15.99], [-6.21, -8.85, 18.06], [-4.14, 1.6, 18.06], [-4.14, 0.0, 20.13], [-6.21, -7.5, 20.13], [-6.21, -8.85, 22.2], [-4.14, 1.6, 22.2], [-4.14, 0.0, 24.27], [-6.21, -7.5, 24.27], [-6.19, -8.9, 26.25], [-4.11, 1.59, 26.31], [-3.99, 0.01, 28.38], [-6.19, -7.5, 28.23], [-5.83, -8.76, 30.27], [-3.67, 1.7, 30.34], [-8.28, 5.46, 8.18], [-10.35, -1.82, 7.53], [-10.35, -2.95, 9.71], [-4.14, -10.2, 9.78], [-8.28, 5.88, 11.87], [-10.35, -1.63, 11.83], [-10.35, -2.95, 13.92], [-4.14, -10.2, 13.92], [0.0, 0.0, 15.99], [-10.35, -1.6, 15.99], [-10.35, -2.95, 18.06], [-4.14, -10.2, 18.06], [0.0, 0.0, 20.13], [-10.35, -1.6, 20.13], [-10.35, -2.95, 22.2], [-4.14, -10.2, 22.2], [0.0, 0.0, 24.27], [-10.35, -1.6, 24.27], [-10.37, -2.97, 26.32], [-4.14, -10.27, 26.38], [-8.32, 5.6, 28.29], [-10.44, -1.5, 28.31], [-10.57, -3.01, 30.21], [-4.09, -10.55, 30.31], [-6.05, 2.12, 42.87], [-8.13, -8.69, 41.58], [-6.06, 2.12, 40.33], [-8.13, -8.69, 39.02], [-6.06, 2.12, 37.73], [-8.13, -8.69, 36.43], [-6.08, 2.13, 35.11], [-8.14, -8.69, 33.9], [-6.07, 2.08, 32.56], [-9.16, 3.11, 42.87], [-7.09, 4.09, 41.58], [-9.16, 3.1, 40.33], [-7.09, 4.09, 39.02], [-9.16, 3.11, 37.73], [-7.1, 4.09, 36.42], [-9.16, 3.11, 35.12], [-7.12, 4.11, 33.82], [-9.17, 3.2, 32.59], [-3.98, -1.81, 42.87], [-1.92, -0.83, 41.58], [-3.99, -1.81, 40.33], [-1.92, -0.83, 39.02], [-3.99, -1.81, 37.73], [-1.92, -0.82, 36.43], [-3.99, -1.81, 35.11], [-1.92, -0.78, 33.86], [-3.98, -1.75, 32.51], [-7.09, -0.83, 42.87], [-5.02, 0.16, 41.58], [-7.09, -0.83, 40.33], [-5.02, 0.15, 39.02], [-7.09, -0.83, 37.73], [-5.03, 0.15, 36.43], [-7.09, -0.83, 35.09], [-5.05, 0.15, 33.87], [-7.1, -0.92, 32.47], [-10.19, 0.16, 42.87], [-8.13, 1.14, 41.58], [-10.2, 0.15, 40.33], [-8.13, 1.14, 39.02], [-10.2, 0.16, 37.73], [-8.12, 1.14, 36.41], [-10.19, 0.15, 35.13], [-8.16, 1.14, 33.76], [-10.26, 0.05, 32.59], [-5.02, -4.76, 42.87], [-2.95, -3.78, 41.58], [-5.02, -4.76, 40.33], [-2.95, -3.78, 39.02], [-5.02, -4.76, 37.73], [-2.95, -3.77, 36.43], [-5.02, -4.76, 35.13], [-2.94, -3.77, 33.89], [-5.01, -4.84, 32.55], [-8.12, -3.77, 42.87], [-6.06, -2.79, 41.58], [-8.13, -3.78, 40.33], [-6.06, -2.79, 39.02], [-8.13, -3.78, 37.73], [-6.05, -2.79, 36.42], [-8.1, -3.8, 35.13], [-6.04, -2.82, 33.81], [-8.17, -3.9, 32.57], [-11.23, -2.79, 42.87], [-9.16, -1.81, 41.58], [-11.23, -2.79, 40.33], [-9.16, -1.81, 39.02], [-11.23, -2.79, 37.73], [-9.15, -1.82, 36.43], [-11.23, -2.81, 35.14], [-9.13, -1.83, 33.89], [-11.17, -2.73, 32.55], [-6.05, -7.71, 42.87], [-3.99, -6.73, 41.58], [-6.06, -7.71, 40.33], [-3.99, -6.73, 39.02], [-6.06, -7.71, 37.73], [-3.99, -6.73, 36.44], [-6.06, -7.71, 35.13], [-3.98, -6.73, 33.89], [-6.01, -7.69, 32.49], [-9.16, -6.72, 42.87], [-7.09, -5.74, 41.58], [-9.16, -6.73, 40.33], [-7.09, -5.74, 39.02], [-9.16, -6.73, 37.73], [-7.09, -5.75, 36.43], [-9.16, -6.73, 35.11], [-7.07, -5.77, 33.86], [-9.1, -6.69, 32.47], [-12.26, -5.74, 42.87], [-10.2, -4.76, 41.58], [-12.27, -5.74, 40.33], [-10.2, -4.76, 39.02], [-12.27, -5.74, 37.73], [-10.19, -4.76, 36.43], [-12.27, -5.74, 35.13], [-10.19, -4.77, 33.89], [-12.24, -5.61, 32.54], [-2.95, 1.14, 42.87], [-5.02, -9.67, 41.58], [-2.95, 1.14, 40.33], [-5.02, -9.68, 39.02], [-2.95, 1.14, 37.73], [-5.02, -9.67, 36.43], [-2.96, 1.14, 35.14], [-5.04, -9.65, 33.89], [-3.03, 1.13, 32.56]], "relaxed_positions_A": [[-8.28, -6.34, 8.18], [-6.21, -1.82, 7.53], [-6.21, -2.95, 9.71], [-8.28, -4.3, 9.78], [-8.28, -5.91, 11.87], [-6.21, -1.63, 11.83], [-6.21, -2.95, 13.92], [-8.28, -4.3, 13.92], [-8.28, -5.9, 15.99], [-6.21, -1.6, 15.99], [-6.21, -2.95, 18.06], [-8.28, -4.3, 18.06], [-8.28, -5.9, 20.13], [-6.21, -1.6, 20.13], [-6.21, -2.95, 22.2], [-8.28, -4.3, 22.2], [-8.28, -5.9, 24.27], [-6.21, -1.6, 24.27], [-6.26, -2.88, 26.36], [-8.28, -4.3, 26.38], [-8.25, -5.87, 28.5], [-6.18, -1.4, 28.36], [-6.26, -2.43, 30.59], [-8.27, -3.87, 30.26], [-8.28, -0.44, 8.18], [-6.21, 4.08, 7.53], [-6.21, 2.95, 9.71], [-8.28, 1.6, 9.78], [-8.28, -0.01, 11.87], [-6.21, 4.27, 11.83], [-6.21, 2.95, 13.92], [-8.28, 1.6, 13.92], [-8.28, 0.0, 15.99], [-6.21, 4.3, 15.99], [-6.21, 2.95, 18.06], [-8.28, 1.6, 18.06], [-8.28, 0.0, 20.13], [-6.21, 4.3, 20.13], [-6.21, 2.95, 22.2], [-8.28, 1.6, 22.2], [-8.28, 0.0, 24.27], [-6.21, 4.3, 24.27], [-6.17, 2.91, 26.32], [-8.29, 1.6, 26.39], [-8.3, 0.09, 28.56], [-6.12, 4.2, 28.42], [-5.42, 3.44, 30.67], [-8.94, 1.25, 31.01], [-4.14, -6.34, 8.18], [-2.07, -1.82, 7.53], [-2.07, -2.95, 9.71], [-4.14, -4.3, 9.78], [-4.14, -5.91, 11.87], [-2.07, -1.63, 11.83], [-2.07, -2.95, 13.92], [-4.14, -4.3, 13.92], [-4.14, -5.9, 15.99], [-2.07, -1.6, 15.99], [-2.07, -2.95, 18.06], [-4.14, -4.3, 18.06], [-4.14, -5.9, 20.13], [-2.07, -1.6, 20.13], [-2.07, -2.95, 22.2], [-4.14, -4.3, 22.2], [-4.14, -5.9, 24.27], [-2.07, -1.6, 24.27], [-2.09, -2.97, 26.33], [-4.19, -4.22, 26.26], [-4.2, -5.88, 28.24], [-2.16, -1.86, 28.52], [-2.8, -2.94, 30.75], [-4.72, -4.38, 30.3], [-4.14, -0.44, 8.18], [-6.21, -7.72, 7.53], [-6.21, -8.85, 9.71], [-4.14, 1.6, 9.78], [-4.14, -0.01, 11.87], [-6.21, -7.53, 11.83], [-6.21, -8.85, 13.92], [-4.14, 1.6, 13.92], [-4.14, 0.0, 15.99], [-6.21, -7.5, 15.99], [-6.21, -8.85, 18.06], [-4.14, 1.6, 18.06], [-4.14, 0.0, 20.13], [-6.21, -7.5, 20.13], [-6.21, -8.85, 22.2], [-4.14, 1.6, 22.2], [-4.14, 0.0, 24.27], [-6.21, -7.5, 24.27], [-6.18, -8.91, 26.26], [-4.1, 1.58, 26.31], [-3.99, -0.0, 28.37], [-6.19, -7.49, 28.23], [-5.82, -8.71, 30.3], [-3.64, 1.7, 30.34], [-8.28, 5.46, 8.18], [-10.35, -1.82, 7.53], [-10.35, -2.95, 9.71], [-4.14, -10.2, 9.78], [-8.28, 5.88, 11.87], [-10.35, -1.63, 11.83], [-10.35, -2.95, 13.92], [-4.14, -10.2, 13.92], [0.0, 0.0, 15.99], [-10.35, -1.6, 15.99], [-10.35, -2.95, 18.06], [-4.14, -10.2, 18.06], [0.0, 0.0, 20.13], [-10.35, -1.6, 20.13], [-10.35, -2.95, 22.2], [-4.14, -10.2, 22.2], [0.0, 0.0, 24.27], [-10.35, -1.6, 24.27], [-10.37, -2.97, 26.33], [-4.14, -10.3, 26.4], [-8.34, 5.56, 28.34], [-10.4, -1.51, 28.32], [-10.53, -3.01, 30.25], [-4.08, -10.55, 30.34], [-6.04, 2.16, 42.95], [-8.11, -8.65, 41.65], [-6.04, 2.16, 40.41], [-8.11, -8.65, 39.1], [-6.04, 2.16, 37.8], [-8.13, -8.65, 36.49], [-6.06, 2.18, 35.17], [-8.1, -8.65, 33.96], [-6.08, 2.15, 32.63], [-9.14, 3.15, 42.95], [-7.08, 4.13, 41.65], [-9.15, 3.15, 40.41], [-7.08, 4.13, 39.1], [-9.15, 3.15, 37.8], [-7.08, 4.14, 36.48], [-9.14, 3.15, 35.18], [-7.11, 4.18, 33.91], [-9.2, 3.18, 32.67], [-3.97, -1.77, 42.95], [-1.9, -0.79, 41.65], [-3.97, -1.77, 40.41], [-1.9, -0.79, 39.1], [-3.97, -1.77, 37.8], [-1.91, -0.78, 36.48], [-3.97, -1.77, 35.14], [-1.88, -0.74, 33.87], [-4.13, -1.66, 32.45], [-7.07, -0.78, 42.95], [-5.01, 0.2, 41.65], [-7.08, -0.79, 40.41], [-5.01, 0.2, 39.1], [-7.08, -0.79, 37.8], [-5.02, 0.2, 36.49], [-7.08, -0.8, 35.15], [-5.05, 0.19, 33.94], [-7.01, -0.89, 32.45], [-10.18, 0.2, 42.95], [-8.11, 1.18, 41.65], [-10.18, 0.2, 40.41], [-8.11, 1.18, 39.1], [-10.18, 0.2, 37.8], [-8.11, 1.18, 36.48], [-10.18, 0.2, 35.19], [-8.15, 1.18, 33.85], [-10.21, 0.06, 32.64], [-5.0, -4.72, 42.95], [-2.94, -3.73, 41.65], [-5.01, -4.72, 40.41], [-2.94, -3.74, 39.1], [-5.01, -4.72, 37.8], [-2.93, -3.73, 36.48], [-5.0, -4.72, 35.2], [-2.94, -3.73, 33.92], [-5.01, -4.82, 32.58], [-8.11, -3.73, 42.95], [-6.04, -2.75, 41.65], [-8.11, -3.74, 40.41], [-6.04, -2.75, 39.1], [-8.11, -3.73, 37.8], [-6.04, -2.75, 36.48], [-8.09, -3.76, 35.19], [-6.04, -2.8, 33.9], [-8.12, -3.84, 32.6], [-11.21, -2.75, 42.95], [-9.15, -1.77, 41.65], [-11.22, -2.75, 40.41], [-9.15, -1.77, 39.1], [-11.22, -2.75, 37.8], [-9.14, -1.77, 36.49], [-11.21, -2.76, 35.18], [-9.1, -1.8, 33.94], [-11.13, -2.56, 32.54], [-6.04, -7.67, 42.95], [-3.97, -6.68, 41.65], [-6.04, -7.67, 40.41], [-3.97, -6.68, 39.1], [-6.04, -7.67, 37.8], [-3.97, -6.68, 36.51], [-6.05, -7.67, 35.18], [-3.96, -6.69, 33.95], [-5.94, -7.55, 32.48], [-9.14, -6.68, 42.95], [-7.08, -5.7, 41.65], [-9.15, -6.69, 40.41], [-7.08, -5.7, 39.1], [-9.15, -6.68, 37.8], [-7.08, -5.71, 36.49], [-9.16, -6.69, 35.16], [-7.06, -5.75, 33.91], [-9.08, -6.7, 32.51], [-12.25, -5.7, 42.95], [-10.18, -4.72, 41.65], [-12.25, -5.7, 40.41], [-10.18, -4.72, 39.1], [-12.25, -5.7, 37.8], [-10.18, -4.72, 36.49], [-12.28, -5.68, 35.19], [-10.2, -4.73, 33.92], [-12.25, -5.54, 32.57], [-2.93, 1.18, 42.95], [-5.01, -9.63, 41.65], [-2.94, 1.18, 40.41], [-5.01, -9.63, 39.1], [-2.94, 1.18, 37.8], [-5.01, -9.63, 36.49], [-2.94, 1.18, 35.19], [-5.01, -9.59, 33.94], [-3.1, 1.12, 32.57]], "largest_force_eV_per_A": 0.077}, "run_times": ["structure search with the learned potential PET-MAD and D3 (228 atoms): 507 s on 16 vCPUs (AMD EPYC).", "r²SCAN+rVV10 potentials and edges of a bulk crystal in our DFT code (4 atoms): 4 s on 16 vCPUs (AMD EPYC).", "HSE06 band edges of a bulk crystal in our DFT code (4 atoms): 7 s on 16 vCPUs (AMD EPYC).", "r²SCAN+rVV10 relaxation of a slab in our DFT code, 5 runs (108 to 228 atoms): 74 to 3,056 s each on 16 vCPUs (AMD EPYC, Intel Xeon).", "r²SCAN+rVV10 single point of a slab in our DFT code, 2 runs (228 atoms): 499 to 582 s each on 60 vCPUs (AMD EPYC, Intel Xeon).", "r²SCAN+rVV10 single point of a slab in our DFT code, 3 runs (108 to 120 atoms): 197 to 298 s each on 16 vCPUs (AMD EPYC, Intel Xeon)."]}